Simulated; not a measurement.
{"series": "The ideal strength of D0₂₂ crystals in shear on (0 1 0) along [1 0 0]", "what_changes": "the crystal", "about": "These values are gathered from the members' own records, and the series may have further members that aren't given here. A pair of members is compared in the methods that have both. The methods disagree on it if two put it in opposite orders, each by more than any stated margin, and it's otherwise too close to tell if one is within that margin. Signs are counted likewise. A percentage is null where the mean size is within the margin. Agreement between methods doesn't show that they're right.", "quantities": [{"quantity": "the peak stress, in GPa", "methods_and_checks": ["The ideal strength is the first peak of the true stress against the engineering strain, along a path that keeps the cell's periodicity and the symmetry that the load leaves. It is an upper bound for a crystal with no defects, and real ones usually fail far below it. Each functional followed its own path in VASP 6.6.1 (a patched build). On the cases calculated so far, the main method missed its check against published measurements, most of them taken from abstracts or at second hand: a crystal's lowest limit in shear differed from the stress at an indenter's first pop-in by 38% (1.9 GPa) at the median of 22 crystals, and was the higher in 12, and the order was right in 83% of the pairs whose measurements differ by over 30%."], "members": [{"member": "D0₂₂ TiAl3", "r2SCAN": 21.7, "PBEsol": 20.9, "RPBE": 18.4}, {"member": "D0₂₂ VAl3", "r2SCAN": 25.1, "PBEsol": 23.5, "RPBE": 20.9}, {"member": "D0₂₂ NbAl3", "r2SCAN": 26.3, "PBEsol": 25.0, "RPBE": 22.5}, {"member": "D0₂₂ TaAl3", "r2SCAN": 25.0, "PBEsol": 23.4, "RPBE": 20.9}], "agreement": {"margin": 0.2, "all methods": {"on_each_member's_sign": {"agree": 4, "disagree": 0}, "on_each_pair's_order": {"agree": 5, "disagree": 0, "too_close_to_tell": 1}}, "PBEsol against r2SCAN": {"on_each_member's_sign": {"agree": 4, "disagree": 0}, "on_each_pair's_order": {"agree": 5, "disagree": 0, "too_close_to_tell": 1}, "mean_difference": -1.33, "mean_absolute_difference_as_percent_of_the_mean_size": 5.4, "mean_absolute_difference_in_changes_between_members_as_percent_of_their_mean_size": 19.4}, "RPBE against r2SCAN": {"on_each_member's_sign": {"agree": 4, "disagree": 0}, "on_each_pair's_order": {"agree": 5, "disagree": 0, "too_close_to_tell": 1}, "mean_difference": -3.85, "mean_absolute_difference_as_percent_of_the_mean_size": 15.7, "mean_absolute_difference_in_changes_between_members_as_percent_of_their_mean_size": 21.6}}}, {"quantity": "the strain at the peak, in per cent", "methods_and_checks": ["The ideal strength is the first peak of the true stress against the engineering strain, along a path that keeps the cell's periodicity and the symmetry that the load leaves. It is an upper bound for a crystal with no defects, and real ones usually fail far below it. Each functional followed its own path in VASP 6.6.1 (a patched build). On the cases calculated so far, the main method missed its check against published measurements, most of them taken from abstracts or at second hand: a crystal's lowest limit in shear differed from the stress at an indenter's first pop-in by 38% (1.9 GPa) at the median of 22 crystals, and was the higher in 12, and the order was right in 83% of the pairs whose measurements differ by over 30%."], "members": [{"member": "D0₂₂ TiAl3", "r2SCAN": 24.5, "PBEsol": 24.5, "RPBE": 24.5}, {"member": "D0₂₂ VAl3", "r2SCAN": 24.5, "PBEsol": 24.5, "RPBE": 24.5}, {"member": "D0₂₂ NbAl3", "r2SCAN": 26.3, "PBEsol": 26.0, "RPBE": 25.8}, {"member": "D0₂₂ TaAl3", "r2SCAN": 24.5, "PBEsol": 24.5, "RPBE": 24.5}], "agreement": {"margin": 2.0, "all methods": {"on_each_member's_sign": {"agree": 4, "disagree": 0}, "on_each_pair's_order": {"agree": 0, "disagree": 0, "too_close_to_tell": 6}}, "PBEsol against r2SCAN": {"on_each_member's_sign": {"agree": 4, "disagree": 0}, "on_each_pair's_order": {"agree": 0, "disagree": 0, "too_close_to_tell": 6}, "mean_difference": -0.075, "mean_absolute_difference_as_percent_of_the_mean_size": 0.3, "mean_absolute_difference_in_changes_between_members_as_percent_of_their_mean_size": null}, "RPBE against r2SCAN": {"on_each_member's_sign": {"agree": 4, "disagree": 0}, "on_each_pair's_order": {"agree": 0, "disagree": 0, "too_close_to_tell": 6}, "mean_difference": -0.125, "mean_absolute_difference_as_percent_of_the_mean_size": 0.5, "mean_absolute_difference_in_changes_between_members_as_percent_of_their_mean_size": null}}}]}